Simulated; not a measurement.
{"material": "P6₃/mmc NiSb(0001) on P2₁3 RuGe(100)", "family": "metals on semiconductors and insulators", "design": {"substrate": "RuGe", "film": "NiSb", "fit": 1}, "method": "One abrupt interface between two stoichiometric slabs in vacuum, at 0 K, with the film strained to the substrate. Indices are on the axes of each space group's standard setting. Each crystal was relaxed beforehand in r²SCAN+rVV10 in VASP. The learned potential PET-MAD ranked its faces and endings, and with D3 chose the arrangement, and but for magnetic metals and some other magnets set the film's thinning and inner displacements and each slab's far face, which DFT holds as they are. r²SCAN+rVV10 in our DFT code (PAW, 480 eV, dipole correction) relaxed up to 6 Å on each side of the interface, and the same atoms of each slab alone, for up to three pairs of endings. The values are those of the pair with the highest work of separation less the cost of its two cuts, which is the potential's less what the bare slabs gain in DFT. Band edges are those of the unstrained bulk crystals in HSE06, plus any spin–orbit shift from r²SCAN in VASP, lined up by the atoms' potentials in each slab's middle, and followed to the interface along any field there.", "check_against_measurements": {"summary": "The barriers were compared with published measurements on 249 pairs, whatever face was measured and with a pair's two barriers related by its measured gap, and were 0.45 eV off for electrons and 0.53 for holes (root mean square), with the largest misses on wide gaps. Their differences between two substrates under one metal beat predicting none, though for electrons only narrowly without the gaps of over 5 eV, but those between two metals on one substrate didn't: they were 0.44 eV off against 0.38, though 70% of those measured at 0.2 eV or more had the right sign. The works were compared with those of 62 pairs, mostly from liquid drops on ceramics or glass and then raised by 28% (the median by which the solid metals' calculated surface energies exceed their liquids' measured surface tensions), and were 0.76 J/m² too high on average, most of all on nitrides, SiC and diamond, and their differences were worse than predicting none (1.04 against 0.54 J/m²). The dipole is unchecked. Where two metals' barriers were calculated to differ by 0.65 eV or more, the measured difference was typically a third of that, so a ranking of metals is the calculation's, and may not hold in real contacts. The 25 electron barriers that were calculated at 0.6 eV or less, with 1.5 eV or more for holes, were 0.5 eV too low on average. About a fifth of the library was added after this comparison: most of its magnets, ordered alloys and semimetals, every crystal of over 24 atoms, and those with Pr, Nd or a noble gas. Eleven electron barriers with those metals, seven of them Cr's, were then 0.77 eV off, or 0.43 without Cr on BN, which was 2.2 eV too low. Three more were stopped unfinished.", "properties": {"electron barrier": {"bar": "missed, with an error in a change of substrate of 0.63 eV, against a bar of 0.40 and 1.31 for predicting no change", "least_change_taken_as_resolved": "0.65 eV"}, "hole barrier": {"bar": "missed, with an error in a change of substrate of 0.80 eV, against a bar of 0.40 and 1.71 for predicting no change", "least_change_taken_as_resolved": "0.8 eV"}}, "failed": {"a barrier's change between two metals on one substrate": "an error of 0.44 eV, against a bar of 0.40 and 0.38 for predicting no change", "work of separation": "an error in a change of 1.04 J/m², against a bar of 0.45 and 0.54 for predicting no change"}}, "known_limit": "Against measurements of liquid metals on crystals with a gap, this method's works of separation did worse than predicting no change. They are those of ideal, clean faces, and can be many times the measured ones, above all on diamond, SiC and nitrides.", "warnings": ["Nothing tests how far the two crystals would react in time, or whether this interface could be grown. Other faces, endings or oxygen contents can give very different values."], "caution": "Some of these results are doubtful; see the notes after them.", "substrate": {"formula": "RuGe", "space_group": "P2_13", "lattice_lengths_A": [4.843, 4.843, 4.843], "face": "(100)", "cells_in_the_ending": 1, "outer_planes_before_relaxing": "RuGe, RuGe at 1.1 Å, RuGe at 2.5 Å", "on_the_relaxed_bare_face": "each element's outermost atom lies at a depth of 0.0 Å for Ge and 0.1 Å for Ru", "hse06_gap_eV": 0.55, "r2scan_rvv10_gap_without_spin_orbit_coupling_eV": 0.19, "spin_orbit_coupling_included": true, "bare_ionisation_energy_eV": 4.9, "bare_electron_affinity_eV": 4.35}, "film": {"formula": "NiSb", "space_group": "P6_3/mmc", "lattice_lengths_A": [3.915, 3.915, 5.102], "face": "(0001)", "cells_in_the_ending": 1, "outer_planes_before_relaxing": "Ni, Sb at 1.3 Å, Ni at 2.6 Å", "on_the_relaxed_bare_face": "each element's outermost atom lies at a depth of 0.0 Å for Ni and 0.7 Å for Sb", "note": "The lattice lengths are the unstrained crystal's, and the bare levels the strained film's.", "bare_work_function_eV": 4.56}, "fit": "5 cells of NiSb(0001) on 3 of RuGe(100), with [1-100] along [011], in 70.4 Å² and 170 atoms; the film is strained by +5.0% and +1.0% in the plane and −2.4% along its normal", "values": {"electron_barrier_eV": 0.34, "hole_barrier_eV": 0.21, "work_of_separation_J_per_m2": 3.16, "shortest_distance_across_A": 2.27, "interface_dipole_eV": -0.14}, "standard_errors": {"electron_barrier_eV": 0.2, "hole_barrier_eV": 0.2, "interface_dipole_eV": 0.2}, "definitions": {"electron_barrier_eV": "The substrate's conduction edge less the Fermi level.", "hole_barrier_eV": "The Fermi level less the substrate's valence edge.", "work_of_separation_J_per_m2": "The energy to part the interface into two relaxed slabs, with the film still strained.", "shortest_distance_across_A": "The shortest distance between an atom of the substrate and one of the film.", "interface_dipole_eV": "How far joining raises the film's levels against the substrate's, from where a common vacuum level puts them.", "standard_errors": "Rough allowances for tied endings, a field in a slab, charge in r²SCAN's bands or a semimetal's gap on the k-mesh. They aren't statistical, and leave out the method's own error."}, "search": ["the learned potential PET-MAD, with D3's dispersion, relaxed 32 placings of 2 pairs of endings, and has a work of separation of 3.35 J/m² for this one", "RuGe ends, before relaxing and in one cell of its face, in RuGe, RuGe at 1.1 Å, RuGe at 2.5 Å", "NiSb ends, before relaxing and in one cell of its face, in Ni, Sb at 1.3 Å, Ni at 2.6 Å"], "other_endings": ["in the same DFT with NiSb ending in Sb, Ni at 1.3 Å, Sb at 2.6 Å, which ranks 1.20 J/m² behind: electron barrier 0.33 eV, hole barrier 0.22 eV, dipole +0.16 eV and work of separation 1.94 J/m², with a bare work function of 4.84 eV for NiSb and Sb–Ru nearest across (its joined cell's furthest atom, of Ge, moved 0.41 Å; less sure, for charge in r²SCAN's own bands and states deep in a bare slab's gap)"], "bonding": "shortest distance across 2.27 Å (Ni–Ge, the film's atom first); contacts within 1.17 times their covalent radii and 0.7 Å of both atoms' shortest: Ni–Ge 12.8 per nm² at 2.27–2.73 Å, Sb–Ru 4.3 per nm² at 2.60–2.78 Å, Ni–Ru 17.1 per nm² at 2.63–3.01 Å", "structure": {"cell_A": [[4.843, 4.843, 0.0], [-9.686, 4.843, 0.0], [0.0, 0.0, 48.0]], "symbols": "Ru Ge Ge Ru Ru Ge Ge Ru Ru Ge Ge Ru Ru Ge Ge Ru Ru Ge Ge Ru Ru Ge Ge Ru Ru Ge Ge Ru Ru Ge Ge Ru Ru Ge Ge Ru Ru Ge Ge Ru Ru Ge Ge Ru Ru Ge Ge Ru Ru Ge Ge Ru Ru Ge Ge Ru Ru Ge Ge Ru Ru Ge Ge Ru Ru Ge Ge Ru Ru Ge Ge Ru Ru Ge Ge Ru Ru Ge Ge Ru Ru Ge Ge Ru Ru Ge Ge Ru Ru Ge Ge Ru Ru Ge Ge Ru Ru Ge Ge Ru Ru Ge Ge Ru Ru Ge Ge Ru Ru Ge Ge Ru Ru Ge Ge Ru Ru Ge Ge Ru Sb Ni Sb Ni Sb Ni Sb Ni Sb Ni Sb Ni Sb Ni Sb Ni Sb Ni Sb Ni Sb Ni Sb Ni Sb Ni Sb Ni Sb Ni Sb Ni Sb Ni Sb Ni Sb Ni Sb Ni Sb Ni Sb Ni Sb Ni Sb Ni Sb Ni", "substrate_atoms": 120, "positions_from_the_learned_potential_A": [[-3.27, 5.58, 6.61], [-3.99, 7.99, 6.51], [-0.85, 5.59, 7.24], [-1.67, 7.95, 7.49], [-4.22, 9.04, 8.81], [-3.19, 6.52, 8.9], [-6.47, 4.06, 9.76], [-0.61, 6.65, 9.92], [-3.04, 5.48, 11.15], [-4.05, 8.06, 11.34], [-0.79, 5.63, 12.17], [-1.8, 7.89, 12.35], [-4.22, 9.06, 13.59], [-3.21, 6.47, 13.76], [-6.47, 4.05, 14.6], [-0.62, 6.64, 14.77], [-3.04, 5.46, 16.01], [-4.05, 8.06, 16.18], [-0.79, 5.63, 17.02], [-1.8, 7.89, 17.19], [-4.22, 9.06, 18.43], [-3.21, 6.47, 18.6], [-6.47, 4.05, 19.44], [-0.62, 6.64, 19.61], [-3.04, 5.46, 20.85], [-4.05, 8.06, 21.02], [-0.79, 5.63, 21.86], [-1.8, 7.89, 22.03], [-4.22, 9.06, 23.27], [-3.21, 6.47, 23.44], [-6.49, 4.06, 24.29], [-0.63, 6.63, 24.44], [-3.04, 5.44, 25.68], [-4.08, 8.07, 25.89], [-0.77, 5.59, 26.66], [-1.83, 7.88, 26.81], [-4.09, 9.09, 28.2], [-3.23, 6.45, 28.26], [-6.46, 4.07, 29.11], [-0.77, 6.49, 29.1], [-8.11, 5.58, 6.61], [0.85, 3.15, 6.51], [-5.69, 5.59, 7.24], [-6.52, 7.95, 7.49], [0.63, 4.19, 8.81], [1.65, 1.68, 8.9], [3.21, 4.06, 9.76], [-5.46, 6.65, 9.92], [-7.88, 5.48, 11.15], [0.79, 3.21, 11.34], [-5.63, 5.63, 12.17], [3.04, 3.04, 12.35], [0.62, 4.22, 13.59], [1.63, 1.63, 13.76], [3.21, 4.05, 14.6], [-5.46, 6.64, 14.77], [-7.89, 5.46, 16.01], [0.79, 3.21, 16.18], [-5.63, 5.63, 17.02], [3.04, 3.04, 17.19], [0.62, 4.22, 18.43], [1.63, 1.63, 18.6], [3.21, 4.05, 19.44], [-5.46, 6.64, 19.61], [-7.89, 5.46, 20.85], [0.79, 3.21, 21.02], [-5.63, 5.63, 21.86], [3.04, 3.04, 22.03], [0.62, 4.22, 23.27], [1.63, 1.63, 23.44], [3.21, 4.07, 24.29], [-5.46, 6.65, 24.48], [-7.89, 5.47, 25.72], [0.8, 3.2, 25.85], [-5.65, 5.65, 26.75], [3.06, 3.11, 26.86], [0.63, 4.21, 28.12], [1.6, 1.77, 28.33], [3.33, 4.14, 29.13], [-5.45, 6.65, 29.21], [1.58, 5.58, 6.61], [-3.99, 3.15, 6.51], [-0.85, 0.75, 7.24], [-1.67, 3.1, 7.49], [-4.22, 4.19, 8.81], [-3.19, 1.68, 8.9], [-1.63, 4.06, 9.76], [-0.61, 1.8, 9.92], [1.81, 5.48, 11.15], [-4.05, 3.21, 11.34], [-0.79, 0.79, 12.17], [-1.8, 3.04, 12.35], [-4.22, 4.22, 13.59], [-3.21, 1.63, 13.76], [-1.63, 4.05, 14.6], [-0.62, 1.8, 14.77], [1.8, 5.46, 16.01], [-4.05, 3.21, 16.18], [-0.79, 0.79, 17.02], [-1.8, 3.04, 17.19], [-4.22, 4.22, 18.43], [-3.21, 1.63, 18.6], [-1.63, 4.05, 19.44], [-0.62, 1.8, 19.61], [1.8, 5.46, 20.85], [-4.05, 3.21, 21.02], [-0.79, 0.79, 21.86], [-1.8, 3.04, 22.03], [-4.22, 4.22, 23.27], [-3.21, 1.63, 23.44], [-1.64, 4.05, 24.28], [-0.62, 1.79, 24.47], [1.81, 5.46, 25.7], [-4.05, 3.19, 25.8], [-0.75, 0.76, 26.75], [-1.79, 3.03, 26.84], [-4.22, 4.14, 28.04], [-3.24, 1.67, 28.28], [-1.94, 4.18, 29.02], [-0.71, 1.83, 29.28], [-4.02, 9.2, 41.49], [-3.36, 6.96, 40.34], [-6.56, 3.76, 39.18], [-3.35, 6.97, 37.85], [-4.01, 9.21, 36.63], [-3.35, 6.97, 35.39], [-6.55, 3.78, 34.14], [-3.33, 6.97, 32.91], [-4.21, 9.19, 31.76], [-3.09, 7.46, 30.42], [-2.09, 2.42, 41.49], [3.42, 5.02, 40.34], [0.22, 1.82, 39.18], [3.43, 5.03, 37.85], [-2.07, 2.43, 36.63], [3.43, 5.03, 35.39], [0.21, 1.8, 34.17], [3.29, 4.96, 32.82], [-1.91, 2.45, 31.66], [1.84, 5.43, 30.33], [1.79, 3.39, 41.49], [-7.23, 5.99, 40.34], [-5.59, 7.63, 39.18], [-7.22, 6.0, 37.85], [1.8, 3.4, 36.63], [-7.22, 6.0, 35.39], [-5.61, 7.61, 34.16], [-7.19, 5.94, 32.89], [1.76, 3.19, 31.56], [-7.6, 5.71, 30.4], [-4.99, 5.32, 41.49], [-4.33, 3.08, 40.34], [-2.69, 4.73, 39.18], [-4.32, 3.09, 37.85], [-4.98, 5.34, 36.63], [-4.32, 3.09, 35.39], [-2.68, 4.76, 34.17], [-4.28, 3.17, 32.9], [-4.85, 5.46, 31.48], [-3.99, 3.22, 30.48], [-1.12, 6.29, 41.49], [-0.45, 4.05, 40.34], [1.19, 5.69, 39.18], [-0.44, 4.06, 37.85], [-1.11, 6.31, 36.63], [-0.44, 4.06, 35.39], [1.19, 5.7, 34.16], [-0.44, 4.05, 32.99], [-1.02, 6.41, 31.69], [-0.28, 4.21, 30.58]], "relaxed_positions_A": [[-3.27, 5.58, 6.61], [-3.99, 7.99, 6.51], [-0.85, 5.59, 7.24], [-1.67, 7.95, 7.49], [-4.22, 9.04, 8.81], [-3.19, 6.52, 8.9], [-6.47, 4.06, 9.76], [-0.61, 6.65, 9.92], [-3.04, 5.48, 11.15], [-4.05, 8.06, 11.34], [-0.79, 5.63, 12.17], [-1.8, 7.89, 12.35], [-4.22, 9.06, 13.59], [-3.21, 6.47, 13.76], [-6.47, 4.05, 14.6], [-0.62, 6.64, 14.77], [-3.04, 5.46, 16.01], [-4.05, 8.06, 16.18], [-0.79, 5.63, 17.02], [-1.8, 7.89, 17.19], [-4.22, 9.06, 18.43], [-3.21, 6.47, 18.6], [-6.47, 4.05, 19.44], [-0.62, 6.64, 19.61], [-3.04, 5.46, 20.85], [-4.05, 8.06, 21.02], [-0.79, 5.63, 21.86], [-1.8, 7.89, 22.03], [-4.22, 9.06, 23.27], [-3.21, 6.47, 23.44], [-6.47, 4.06, 24.29], [-0.63, 6.64, 24.42], [-3.05, 5.45, 25.67], [-4.07, 8.07, 25.88], [-0.79, 5.6, 26.66], [-1.83, 7.87, 26.81], [-4.12, 9.1, 28.13], [-3.22, 6.44, 28.3], [-6.45, 4.04, 29.11], [-0.79, 6.47, 29.13], [-8.11, 5.58, 6.61], [0.85, 3.15, 6.51], [-5.69, 5.59, 7.24], [-6.52, 7.95, 7.49], [0.63, 4.19, 8.81], [1.65, 1.68, 8.9], [3.21, 4.06, 9.76], [-5.46, 6.65, 9.92], [-7.88, 5.48, 11.15], [0.79, 3.21, 11.34], [-5.63, 5.63, 12.17], [3.04, 3.04, 12.35], [0.62, 4.22, 13.59], [1.63, 1.63, 13.76], [3.21, 4.05, 14.6], [-5.46, 6.64, 14.77], [-7.89, 5.46, 16.01], [0.79, 3.21, 16.18], [-5.63, 5.63, 17.02], [3.04, 3.04, 17.19], [0.62, 4.22, 18.43], [1.63, 1.63, 18.6], [3.21, 4.05, 19.44], [-5.46, 6.64, 19.61], [-7.89, 5.46, 20.85], [0.79, 3.21, 21.02], [-5.63, 5.63, 21.86], [3.04, 3.04, 22.03], [0.62, 4.22, 23.27], [1.63, 1.63, 23.44], [3.22, 4.06, 24.29], [-5.46, 6.65, 24.46], [-7.88, 5.48, 25.7], [0.8, 3.21, 25.86], [-5.66, 5.65, 26.75], [3.05, 3.1, 26.86], [0.61, 4.24, 28.11], [1.64, 1.74, 28.35], [3.37, 4.11, 29.16], [-5.47, 6.62, 29.18], [1.58, 5.58, 6.61], [-3.99, 3.15, 6.51], [-0.85, 0.75, 7.24], [-1.67, 3.1, 7.49], [-4.22, 4.19, 8.81], [-3.19, 1.68, 8.9], [-1.63, 4.06, 9.76], [-0.61, 1.8, 9.92], [1.81, 5.48, 11.15], [-4.05, 3.21, 11.34], [-0.79, 0.79, 12.17], [-1.8, 3.04, 12.35], [-4.22, 4.22, 13.59], [-3.21, 1.63, 13.76], [-1.63, 4.05, 14.6], [-0.62, 1.8, 14.77], [1.8, 5.46, 16.01], [-4.05, 3.21, 16.18], [-0.79, 0.79, 17.02], [-1.8, 3.04, 17.19], [-4.22, 4.22, 18.43], [-3.21, 1.63, 18.6], [-1.63, 4.05, 19.44], [-0.62, 1.8, 19.61], [1.8, 5.46, 20.85], [-4.05, 3.21, 21.02], [-0.79, 0.79, 21.86], [-1.8, 3.04, 22.03], [-4.22, 4.22, 23.27], [-3.21, 1.63, 23.44], [-1.63, 4.05, 24.28], [-0.61, 1.8, 24.46], [1.8, 5.48, 25.69], [-4.05, 3.2, 25.81], [-0.78, 0.77, 26.74], [-1.79, 3.03, 26.83], [-4.21, 4.12, 28.04], [-3.24, 1.71, 28.33], [-1.93, 4.16, 29.03], [-0.67, 1.85, 29.24], [-4.05, 9.21, 41.53], [-3.39, 6.97, 40.38], [-6.59, 3.77, 39.22], [-3.38, 6.98, 37.89], [-4.04, 9.22, 36.67], [-3.38, 6.98, 35.43], [-6.57, 3.79, 34.18], [-3.34, 6.95, 32.96], [-4.19, 9.2, 31.84], [-3.11, 7.48, 30.45], [-2.12, 2.43, 41.53], [3.39, 5.03, 40.38], [0.19, 1.83, 39.22], [3.4, 5.04, 37.89], [-2.1, 2.44, 36.67], [3.4, 5.04, 35.43], [0.19, 1.83, 34.19], [3.28, 5.01, 32.85], [-1.92, 2.47, 31.64], [1.88, 5.41, 30.31], [1.76, 3.4, 41.53], [-7.26, 6.0, 40.38], [-5.62, 7.64, 39.22], [-7.25, 6.01, 37.89], [1.77, 3.41, 36.67], [-7.25, 6.01, 35.43], [-5.63, 7.62, 34.18], [-7.17, 5.96, 32.92], [1.75, 3.17, 31.56], [-7.6, 5.66, 30.42], [-5.02, 5.34, 41.53], [-4.36, 3.1, 40.38], [-2.72, 4.74, 39.22], [-4.35, 3.1, 37.89], [-5.01, 5.35, 36.67], [-4.35, 3.1, 35.43], [-2.71, 4.76, 34.2], [-4.33, 3.2, 32.93], [-4.88, 5.48, 31.49], [-4.01, 3.19, 30.49], [-1.15, 6.3, 41.53], [-0.48, 4.06, 40.38], [1.16, 5.7, 39.22], [-0.47, 4.07, 37.89], [-1.14, 6.32, 36.67], [-0.47, 4.07, 35.43], [1.16, 5.72, 34.18], [-0.48, 4.09, 33.02], [-1.05, 6.43, 31.72], [-0.29, 4.22, 30.6]], "largest_force_eV_per_A": 0.048}, "notes_on_the_results": {"warnings": ["Alone, the slab of RuGe has states deep in its gap, as a face that isn't fully reconstructed does. Its bare levels, the dipole and the work may therefore be far from a real surface's, and so may the line-up where the crystals hardly bond.", "The Fermi level has reached r²SCAN's own valence band, whose carriers hold it back, so the barriers are less sure. The edges are read just behind the relaxed atoms.", "The joined cell has rearranged, moving an atom of Ni in NiSb by 1.6 Å, and another search could end elsewhere.", "Alone, the slab of NiSb has rearranged, moving an atom of Ni by 2.8 Å. Its bare levels are that slab's, and the work is measured against it."]}, "run_times": ["structure search with the learned potential PET-MAD and D3 (170 atoms): 187 s on 16 vCPUs (AMD EPYC).", "r²SCAN+rVV10 potentials and edges of a bulk crystal in our DFT code (8 atoms): 8 s on 16 vCPUs (AMD EPYC).", "HSE06 band edges of a bulk crystal in our DFT code (8 atoms): 30 s on 16 vCPUs (Intel Xeon).", "r²SCAN+rVV10 relaxation of a slab in our DFT code, 5 runs (50 to 170 atoms): 83 to 1,808 s each on 16 vCPUs (Intel Xeon).", "r²SCAN+rVV10 single point of a slab in our DFT code, 3 runs (120 to 170 atoms): 202 to 745 s each on 60 vCPUs (Intel Xeon).", "r²SCAN+rVV10 single point of a slab in our DFT code, 2 runs (50 atoms): 87 to 90 s each on 16 vCPUs (Intel Xeon)."]}